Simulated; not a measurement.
{"series": "On bare MgO(100), a reagent hands one Cl to one Mg atom, while the rest of it bonds to an O atom", "what_changes": "the reagent", "about": "These values are gathered from the members' own records, and the series may have further members that aren't given here. A pair of members is compared in the methods that have both. The methods disagree on it if two put it in opposite orders, each by more than any stated margin, and it's otherwise too close to tell if one is within that margin. Signs are counted likewise. A percentage is null where the mean size is within the margin. Agreement between methods doesn't show that they're right.", "quantities": [{"quantity": "the barrier from the lowest earlier minimum on the surface to the saddle, in eV", "methods_and_checks": ["A model of a step in thermal atomic layer etching. Materials and reagents are varied systematically, so this pair needn't be a known or workable etch. A star marks what is bound to the surface. Each gas is the one written molecule, though some would condense or form dimers, as those of Al and Ga do strongly. Plane-wave PAW DFT on slabs in the DFT code, with no zero-point terms. A learned potential proposed the structures, r²SCAN+rVV10 converged them, and any other method is a single point on those. This sort of step hasn't been checked against measurements on surfaces. RPBE has no dispersion term, so can put a state that dispersion binds, as it does a large adsorbed molecule, far too high. The methods' agreement is therefore also counted without it. A search with twice the effort and another seed led DFT to a highest saddle or a product over 0.1 eV lower in 8 of 28 repeated cases (by up to 1.19 eV), and to another sort of outcome in 3. On bare oxides alone, it found a lower one in 4 of 7. Products in which the halogen has also taken the site of one of the surface's O weren't sought, so the series leave out the few that turned up. "], "members": [{"member": "CCl₄", "note": "O* + CCl₄ → O–CCl₃* + Cl*. C goes to a bridging O of the same Mg atom. On its way CCl₃ is held as a cation, with a Bader charge of +0.4. The ligand lands beside the reacting atom. The gap all but closes on the way. Its path's highest saddle is another motion's."}, {"member": "CH₃COCl", "note": "O* + CH₃COCl → O–CO(CH₃)* + Cl*. C goes to a bridging O of the same Mg atom.", "r²SCAN+rVV10": 0.1, "HSE06-D3(BJ)": 0.2, "rev-vdW-DF2": 0.12, "RPBE": 0.3, "ωB97M-V": 0.26}, {"member": "COCl₂", "note": "O* + COCl₂ → O–COCl* + Cl*. C goes to a bridging O of the same Mg atom. No path was found."}, {"member": "NbCl₅", "note": "O* + NbCl₅ → O–NbCl₄* + Cl*. Nb goes to a bridging O that isn't bonded to that Mg atom. The Nb–O bond is already made at the path's start, and its forming may have a barrier. The ligand lands beside the reacting atom. Its path's highest saddle is another motion's."}, {"member": "PCl₃", "note": "O* + PCl₃ → O–PCl₂* + Cl*. P goes to a bridging O that isn't bonded to that Mg atom. The P–O bond is already made at the path's start, so its saddle is only a later part's, and an earlier one may lie higher. Its path's highest saddle is another motion's."}, {"member": "POCl₃", "note": "O* + POCl₃ → O–POCl₂* + Cl*. P goes to a bridging O of the same Mg atom. Its own record lists a doubt.", "r²SCAN+rVV10": 0.34, "HSE06-D3(BJ)": 0.32, "rev-vdW-DF2": 0.32, "RPBE": 0.53, "ωB97M-V": 0.41}, {"member": "SOCl₂", "note": "O* + SOCl₂ → O–SOCl* + Cl*. S goes to a bridging O of the same Mg atom. The S–O bond is already made at the path's start, so its saddle is only a later part's, and an earlier one lies higher. Its own record lists a doubt.", "r²SCAN+rVV10": 0.8, "HSE06-D3(BJ)": 0.81, "rev-vdW-DF2": 0.7, "RPBE": 0.67}, {"member": "SO₂Cl₂", "note": "O* + SO₂Cl₂ → O–SO₂Cl* + Cl*. S goes to a bridging O of the same Mg atom. The ligand lands beside the reacting atom. No path was found."}], "agreement": {"margin": 0.03, "all methods but RPBE": {"on_each_member's_sign": {"agree": 3, "disagree": 0}, "on_each_pair's_order": {"agree": 3, "disagree": 0}}, "all methods": {"on_each_member's_sign": {"agree": 3, "disagree": 0}, "on_each_pair's_order": {"agree": 3, "disagree": 0}}, "HSE06-D3(BJ) against r²SCAN+rVV10": {"on_each_member's_sign": {"agree": 3, "disagree": 0}, "on_each_pair's_order": {"agree": 3, "disagree": 0}, "mean_difference": 0.03, "mean_absolute_difference_as_percent_of_the_mean_size": 10.5, "mean_absolute_difference_in_changes_between_members_as_percent_of_their_mean_size": 17.1}, "rev-vdW-DF2 against r²SCAN+rVV10": {"on_each_member's_sign": {"agree": 3, "disagree": 0}, "on_each_pair's_order": {"agree": 3, "disagree": 0}, "mean_difference": -0.0333, "mean_absolute_difference_as_percent_of_the_mean_size": 11.3, "mean_absolute_difference_in_changes_between_members_as_percent_of_their_mean_size": 17.1}, "ωB97M-V against r²SCAN+rVV10": {"on_each_member's_sign": {"agree": 2, "disagree": 0}, "on_each_pair's_order": {"agree": 1, "disagree": 0}, "mean_difference": 0.115, "mean_absolute_difference_as_percent_of_the_mean_size": 52.3, "mean_absolute_difference_in_changes_between_members_as_percent_of_their_mean_size": 37.5}, "RPBE against r²SCAN+rVV10": {"on_each_member's_sign": {"agree": 3, "disagree": 0}, "on_each_pair's_order": {"agree": 3, "disagree": 0}, "mean_difference": 0.0867, "mean_absolute_difference_as_percent_of_the_mean_size": 41.9, "mean_absolute_difference_in_changes_between_members_as_percent_of_their_mean_size": 47.1}}}, {"quantity": "the largest rise on the whole way from the reactants to the products, any desorption included, in eV", "methods_and_checks": ["A model of a step in thermal atomic layer etching. Materials and reagents are varied systematically, so this pair needn't be a known or workable etch. A star marks what is bound to the surface. Each gas is the one written molecule, though some would condense or form dimers, as those of Al and Ga do strongly. Plane-wave PAW DFT on slabs in the DFT code, with no zero-point terms. A learned potential proposed the structures, r²SCAN+rVV10 converged them, and any other method is a single point on those. This sort of step hasn't been checked against measurements on surfaces. RPBE has no dispersion term, so can put a state that dispersion binds, as it does a large adsorbed molecule, far too high. The methods' agreement is therefore also counted without it. A search with twice the effort and another seed led DFT to a highest saddle or a product over 0.1 eV lower in 8 of 28 repeated cases (by up to 1.19 eV), and to another sort of outcome in 3. On bare oxides alone, it found a lower one in 4 of 7. Products in which the halogen has also taken the site of one of the surface's O weren't sought, so the series leave out the few that turned up. "], "members": [{"member": "CCl₄", "note": "O* + CCl₄ → O–CCl₃* + Cl*. C goes to a bridging O of the same Mg atom. On its way CCl₃ is held as a cation, with a Bader charge of +0.4. The ligand lands beside the reacting atom. The gap all but closes on the way. Its path's highest saddle is another motion's."}, {"member": "CH₃COCl", "note": "O* + CH₃COCl → O–CO(CH₃)* + Cl*. C goes to a bridging O of the same Mg atom.", "r²SCAN+rVV10": 0.1, "HSE06-D3(BJ)": 0.2, "rev-vdW-DF2": 0.12, "RPBE": 0.57, "ωB97M-V": 0.26}, {"member": "COCl₂", "note": "O* + COCl₂ → O–COCl* + Cl*. C goes to a bridging O of the same Mg atom. No path was found."}, {"member": "NbCl₅", "note": "O* + NbCl₅ → O–NbCl₄* + Cl*. Nb goes to a bridging O that isn't bonded to that Mg atom. The Nb–O bond is already made at the path's start, and its forming may have a barrier. The ligand lands beside the reacting atom. Its path's highest saddle is another motion's."}, {"member": "PCl₃", "note": "O* + PCl₃ → O–PCl₂* + Cl*. P goes to a bridging O that isn't bonded to that Mg atom. The P–O bond is already made at the path's start, so its saddle is only a later part's, and an earlier one may lie higher. Its path's highest saddle is another motion's."}, {"member": "POCl₃", "note": "O* + POCl₃ → O–POCl₂* + Cl*. P goes to a bridging O of the same Mg atom. Its own record lists a doubt.", "r²SCAN+rVV10": 0.34, "HSE06-D3(BJ)": 0.32, "rev-vdW-DF2": 0.32, "RPBE": 0.72, "ωB97M-V": 0.41}, {"member": "SOCl₂", "note": "O* + SOCl₂ → O–SOCl* + Cl*. S goes to a bridging O of the same Mg atom. The S–O bond is already made at the path's start, so its saddle is only a later part's, and an earlier one lies higher. Its own record lists a doubt.", "r²SCAN+rVV10": 0.8, "HSE06-D3(BJ)": 0.81, "rev-vdW-DF2": 0.7, "RPBE": 0.67}, {"member": "SO₂Cl₂", "note": "O* + SO₂Cl₂ → O–SO₂Cl* + Cl*. S goes to a bridging O of the same Mg atom. The ligand lands beside the reacting atom. No path was found."}], "agreement": {"margin": 0.03, "all methods but RPBE": {"on_each_member's_sign": {"agree": 3, "disagree": 0}, "on_each_pair's_order": {"agree": 3, "disagree": 0}}, "all methods": {"on_each_member's_sign": {"agree": 3, "disagree": 0}, "on_each_pair's_order": {"agree": 2, "disagree": 1}}, "HSE06-D3(BJ) against r²SCAN+rVV10": {"on_each_member's_sign": {"agree": 3, "disagree": 0}, "on_each_pair's_order": {"agree": 3, "disagree": 0}, "mean_difference": 0.03, "mean_absolute_difference_as_percent_of_the_mean_size": 10.5, "mean_absolute_difference_in_changes_between_members_as_percent_of_their_mean_size": 17.1}, "rev-vdW-DF2 against r²SCAN+rVV10": {"on_each_member's_sign": {"agree": 3, "disagree": 0}, "on_each_pair's_order": {"agree": 3, "disagree": 0}, "mean_difference": -0.0333, "mean_absolute_difference_as_percent_of_the_mean_size": 11.3, "mean_absolute_difference_in_changes_between_members_as_percent_of_their_mean_size": 17.1}, "ωB97M-V against r²SCAN+rVV10": {"on_each_member's_sign": {"agree": 2, "disagree": 0}, "on_each_pair's_order": {"agree": 1, "disagree": 0}, "mean_difference": 0.115, "mean_absolute_difference_as_percent_of_the_mean_size": 52.3, "mean_absolute_difference_in_changes_between_members_as_percent_of_their_mean_size": 37.5}, "RPBE against r²SCAN+rVV10": {"on_each_member's_sign": {"agree": 3, "disagree": 0}, "on_each_pair's_order": {"agree": 2, "disagree": 1}, "mean_difference": 0.24, "mean_absolute_difference_as_percent_of_the_mean_size": 79.0, "mean_absolute_difference_in_changes_between_members_as_percent_of_their_mean_size": 85.7}}}, {"quantity": "the saddle's energy from the gas, in eV", "methods_and_checks": ["A model of a step in thermal atomic layer etching. Materials and reagents are varied systematically, so this pair needn't be a known or workable etch. A star marks what is bound to the surface. Each gas is the one written molecule, though some would condense or form dimers, as those of Al and Ga do strongly. Plane-wave PAW DFT on slabs in the DFT code, with no zero-point terms. A learned potential proposed the structures, r²SCAN+rVV10 converged them, and any other method is a single point on those. This sort of step hasn't been checked against measurements on surfaces. RPBE has no dispersion term, so can put a state that dispersion binds, as it does a large adsorbed molecule, far too high. The methods' agreement is therefore also counted without it. A search with twice the effort and another seed led DFT to a highest saddle or a product over 0.1 eV lower in 8 of 28 repeated cases (by up to 1.19 eV), and to another sort of outcome in 3. On bare oxides alone, it found a lower one in 4 of 7. Products in which the halogen has also taken the site of one of the surface's O weren't sought, so the series leave out the few that turned up. "], "members": [{"member": "CCl₄", "note": "O* + CCl₄ → O–CCl₃* + Cl*. C goes to a bridging O of the same Mg atom. On its way CCl₃ is held as a cation, with a Bader charge of +0.4. The ligand lands beside the reacting atom. The gap all but closes on the way. Its path's highest saddle is another motion's."}, {"member": "CH₃COCl", "note": "O* + CH₃COCl → O–CO(CH₃)* + Cl*. C goes to a bridging O of the same Mg atom.", "r²SCAN+rVV10": -0.46, "HSE06-D3(BJ)": -0.43, "rev-vdW-DF2": -0.29, "RPBE": 0.57, "ωB97M-V": -0.29}, {"member": "COCl₂", "note": "O* + COCl₂ → O–COCl* + Cl*. C goes to a bridging O of the same Mg atom. No path was found."}, {"member": "NbCl₅", "note": "O* + NbCl₅ → O–NbCl₄* + Cl*. Nb goes to a bridging O that isn't bonded to that Mg atom. The Nb–O bond is already made at the path's start, and its forming may have a barrier. The ligand lands beside the reacting atom. Its path's highest saddle is another motion's."}, {"member": "PCl₃", "note": "O* + PCl₃ → O–PCl₂* + Cl*. P goes to a bridging O that isn't bonded to that Mg atom. The P–O bond is already made at the path's start, so its saddle is only a later part's, and an earlier one may lie higher. Its path's highest saddle is another motion's."}, {"member": "POCl₃", "note": "O* + POCl₃ → O–POCl₂* + Cl*. P goes to a bridging O of the same Mg atom. Its own record lists a doubt.", "r²SCAN+rVV10": -0.38, "HSE06-D3(BJ)": -0.61, "rev-vdW-DF2": -0.23, "RPBE": 0.72, "ωB97M-V": -0.35}, {"member": "SOCl₂", "note": "No reliable value was found."}, {"member": "SO₂Cl₂", "note": "O* + SO₂Cl₂ → O–SO₂Cl* + Cl*. S goes to a bridging O of the same Mg atom. The ligand lands beside the reacting atom. No path was found."}], "agreement": {"margin": 0.03, "all methods but RPBE": {"on_each_member's_sign": {"agree": 2, "disagree": 0}, "on_each_pair's_order": {"agree": 0, "disagree": 1}}, "all methods": {"on_each_member's_sign": {"agree": 0, "disagree": 2}, "on_each_pair's_order": {"agree": 0, "disagree": 1}}, "HSE06-D3(BJ) against r²SCAN+rVV10": {"on_each_member's_sign": {"agree": 2, "disagree": 0}, "on_each_pair's_order": {"agree": 0, "disagree": 1}, "mean_difference": -0.1, "mean_absolute_difference_as_percent_of_the_mean_size": 31.0, "mean_absolute_difference_in_changes_between_members_as_percent_of_their_mean_size": 325.0}, "rev-vdW-DF2 against r²SCAN+rVV10": {"on_each_member's_sign": {"agree": 2, "disagree": 0}, "on_each_pair's_order": {"agree": 1, "disagree": 0}, "mean_difference": 0.16, "mean_absolute_difference_as_percent_of_the_mean_size": 38.1, "mean_absolute_difference_in_changes_between_members_as_percent_of_their_mean_size": 25.0}, "ωB97M-V against r²SCAN+rVV10": {"on_each_member's_sign": {"agree": 2, "disagree": 0}, "on_each_pair's_order": {"agree": 0, "disagree": 1}, "mean_difference": 0.1, "mean_absolute_difference_as_percent_of_the_mean_size": 23.8, "mean_absolute_difference_in_changes_between_members_as_percent_of_their_mean_size": 175.0}, "RPBE against r²SCAN+rVV10": {"on_each_member's_sign": {"agree": 0, "disagree": 2}, "on_each_pair's_order": {"agree": 1, "disagree": 0}, "mean_difference": 1.06, "mean_absolute_difference_as_percent_of_the_mean_size": 253.6, "mean_absolute_difference_in_changes_between_members_as_percent_of_their_mean_size": 87.5}}}, {"quantity": "the adsorption energy, in eV", "methods_and_checks": ["A model of a step in thermal atomic layer etching. Materials and reagents are varied systematically, so this pair needn't be a known or workable etch. A star marks what is bound to the surface. Each gas is the one written molecule, though some would condense or form dimers, as those of Al and Ga do strongly. Plane-wave PAW DFT on slabs in the DFT code, with no zero-point terms. A learned potential proposed the structures, r²SCAN+rVV10 converged them, and any other method is a single point on those. This sort of step hasn't been checked against measurements on surfaces. RPBE has no dispersion term, so can put a state that dispersion binds, as it does a large adsorbed molecule, far too high. The methods' agreement is therefore also counted without it. A search with twice the effort and another seed led DFT to a highest saddle or a product over 0.1 eV lower in 8 of 28 repeated cases (by up to 1.19 eV), and to another sort of outcome in 3. On bare oxides alone, it found a lower one in 4 of 7. Products in which the halogen has also taken the site of one of the surface's O weren't sought, so the series leave out the few that turned up. "], "members": [{"member": "CCl₄", "note": "O* + CCl₄ → O–CCl₃* + Cl*. The ligand lands beside the reacting atom. The gap all but closes on the way. Its own record lists a doubt.", "r²SCAN+rVV10": -0.52, "HSE06-D3(BJ)": -0.69, "rev-vdW-DF2": -0.4, "RPBE": 0.28}, {"member": "CH₃COCl", "note": "O* + CH₃COCl → O–CO(CH₃)* + Cl*.", "r²SCAN+rVV10": -0.56, "HSE06-D3(BJ)": -0.63, "rev-vdW-DF2": -0.4, "RPBE": 0.27, "ωB97M-V": -0.56}, {"member": "COCl₂", "note": "O* + COCl₂ → O–COCl* + Cl*.", "r²SCAN+rVV10": -0.52, "HSE06-D3(BJ)": -0.6, "rev-vdW-DF2": -0.37, "RPBE": 0.28, "ωB97M-V": -0.51}, {"member": "NbCl₅", "note": "O* + NbCl₅ → O–NbCl₄* + Cl*. The gas is bound as an adduct, by its Nb to the surface's O. The ligand lands beside the reacting atom. Its own record lists a doubt.", "r²SCAN+rVV10": -2.69, "HSE06-D3(BJ)": -3.18, "rev-vdW-DF2": -2.29, "RPBE": -1.01}, {"member": "PCl₃", "note": "O* + PCl₃ → O–PCl₂* + Cl*. The gas is bound as an adduct, by its P to the surface's O. Its own record lists a doubt.", "r²SCAN+rVV10": -1.59, "HSE06-D3(BJ)": -1.89, "rev-vdW-DF2": -1.36, "RPBE": -0.45, "ωB97M-V": -1.54}, {"member": "POCl₃", "note": "O* + POCl₃ → O–POCl₂* + Cl*. The gas is bound as an adduct, by its P to the surface's O. It has pulled an O from its site. Its own record lists a doubt.", "r²SCAN+rVV10": -1.31, "HSE06-D3(BJ)": -1.65, "rev-vdW-DF2": -1.04, "RPBE": -0.05, "ωB97M-V": -1.31}, {"member": "SOCl₂", "note": "O* + SOCl₂ → O–SOCl* + Cl*. The gas is bound as an adduct, by its S to the surface's O. Its own record lists a doubt.", "r²SCAN+rVV10": -1.88, "HSE06-D3(BJ)": -2.11, "rev-vdW-DF2": -1.55, "RPBE": -0.71}], "agreement": {"margin": 0.03, "all methods but RPBE": {"on_each_member's_sign": {"agree": 7, "disagree": 0}, "on_each_pair's_order": {"agree": 18, "disagree": 1, "too_close_to_tell": 2}}, "all methods": {"on_each_member's_sign": {"agree": 4, "disagree": 3}, "on_each_pair's_order": {"agree": 18, "disagree": 1, "too_close_to_tell": 2}}, "HSE06-D3(BJ) against r²SCAN+rVV10": {"on_each_member's_sign": {"agree": 7, "disagree": 0}, "on_each_pair's_order": {"agree": 18, "disagree": 1, "too_close_to_tell": 2}, "mean_difference": -0.24, "mean_absolute_difference_as_percent_of_the_mean_size": 18.5, "mean_absolute_difference_in_changes_between_members_as_percent_of_their_mean_size": 18.6}, "rev-vdW-DF2 against r²SCAN+rVV10": {"on_each_member's_sign": {"agree": 7, "disagree": 0}, "on_each_pair's_order": {"agree": 18, "disagree": 0, "too_close_to_tell": 3}, "mean_difference": 0.237, "mean_absolute_difference_as_percent_of_the_mean_size": 18.3, "mean_absolute_difference_in_changes_between_members_as_percent_of_their_mean_size": 12.8}, "ωB97M-V against r²SCAN+rVV10": {"on_each_member's_sign": {"agree": 4, "disagree": 0}, "on_each_pair's_order": {"agree": 6, "disagree": 0}, "mean_difference": 0.015, "mean_absolute_difference_as_percent_of_the_mean_size": 1.5, "mean_absolute_difference_in_changes_between_members_as_percent_of_their_mean_size": 4.0}, "RPBE against r²SCAN+rVV10": {"on_each_member's_sign": {"agree": 4, "disagree": 3}, "on_each_pair's_order": {"agree": 18, "disagree": 0, "too_close_to_tell": 3}, "mean_difference": 1.1, "mean_absolute_difference_as_percent_of_the_mean_size": 84.7, "mean_absolute_difference_in_changes_between_members_as_percent_of_their_mean_size": 38.0}}}, {"quantity": "the reaction energy, in eV", "methods_and_checks": ["A model of a step in thermal atomic layer etching. Materials and reagents are varied systematically, so this pair needn't be a known or workable etch. A star marks what is bound to the surface. Each gas is the one written molecule, though some would condense or form dimers, as those of Al and Ga do strongly. Plane-wave PAW DFT on slabs in the DFT code, with no zero-point terms. A learned potential proposed the structures, r²SCAN+rVV10 converged them, and any other method is a single point on those. This sort of step hasn't been checked against measurements on surfaces. RPBE has no dispersion term, so can put a state that dispersion binds, as it does a large adsorbed molecule, far too high. The methods' agreement is therefore also counted without it. A search with twice the effort and another seed led DFT to a highest saddle or a product over 0.1 eV lower in 8 of 28 repeated cases (by up to 1.19 eV), and to another sort of outcome in 3. On bare oxides alone, it found a lower one in 4 of 7. Products in which the halogen has also taken the site of one of the surface's O weren't sought, so the series leave out the few that turned up. "], "members": [{"member": "CCl₄", "note": "O* + CCl₄ → O–CCl₃* + Cl*. The ligand lands beside the reacting atom. The gap all but closes on the way. Its own record lists a doubt.", "r²SCAN+rVV10": -1.5, "HSE06-D3(BJ)": -1.73, "rev-vdW-DF2": -1.21, "RPBE": -0.36}, {"member": "CH₃COCl", "note": "O* + CH₃COCl → O–CO(CH₃)* + Cl*.", "r²SCAN+rVV10": -1.48, "HSE06-D3(BJ)": -1.64, "rev-vdW-DF2": -1.17, "RPBE": -0.45, "ωB97M-V": -1.55}, {"member": "COCl₂", "note": "O* + COCl₂ → O–COCl* + Cl*.", "r²SCAN+rVV10": -1.54, "HSE06-D3(BJ)": -1.69, "rev-vdW-DF2": -1.22, "RPBE": -0.52, "ωB97M-V": -1.57}, {"member": "NbCl₅", "note": "O* + NbCl₅ → O–NbCl₄* + Cl*. The ligand lands beside the reacting atom. Its own record lists a doubt.", "r²SCAN+rVV10": -1.39, "HSE06-D3(BJ)": -1.96, "rev-vdW-DF2": -1.07, "RPBE": 0.1}, {"member": "PCl₃", "note": "O* + PCl₃ → O–PCl₂* + Cl*. Its own record lists a doubt.", "r²SCAN+rVV10": -1.1, "HSE06-D3(BJ)": -1.44, "rev-vdW-DF2": -0.8, "RPBE": 0.0, "ωB97M-V": -1.11}, {"member": "POCl₃", "note": "O* + POCl₃ → O–POCl₂* + Cl*. Its own record lists a doubt.", "r²SCAN+rVV10": -1.74, "HSE06-D3(BJ)": -2.1, "rev-vdW-DF2": -1.39, "RPBE": -0.52, "ωB97M-V": -1.86}, {"member": "SOCl₂", "note": "O* + SOCl₂ → O–SOCl* + Cl*. Its own record lists a doubt.", "r²SCAN+rVV10": -1.49, "HSE06-D3(BJ)": -1.76, "rev-vdW-DF2": -1.15, "RPBE": -0.36}, {"member": "SO₂Cl₂", "note": "O* + SO₂Cl₂ → O–SO₂Cl* + Cl*. The ligand lands beside the reacting atom.", "r²SCAN+rVV10": -1.72, "HSE06-D3(BJ)": -2.04, "rev-vdW-DF2": -1.36, "RPBE": -0.49, "ωB97M-V": -1.75}], "agreement": {"margin": 0.03, "all methods but RPBE": {"on_each_member's_sign": {"agree": 8, "disagree": 0}, "on_each_pair's_order": {"agree": 17, "disagree": 6, "too_close_to_tell": 5}}, "all methods": {"on_each_member's_sign": {"agree": 6, "disagree": 1, "too_close_to_tell": 1}, "on_each_pair's_order": {"agree": 14, "disagree": 9, "too_close_to_tell": 5}}, "HSE06-D3(BJ) against r²SCAN+rVV10": {"on_each_member's_sign": {"agree": 8, "disagree": 0}, "on_each_pair's_order": {"agree": 18, "disagree": 6, "too_close_to_tell": 4}, "mean_difference": -0.3, "mean_absolute_difference_as_percent_of_the_mean_size": 20.1, "mean_absolute_difference_in_changes_between_members_as_percent_of_their_mean_size": 68.4}, "rev-vdW-DF2 against r²SCAN+rVV10": {"on_each_member's_sign": {"agree": 8, "disagree": 0}, "on_each_pair's_order": {"agree": 23, "disagree": 0, "too_close_to_tell": 5}, "mean_difference": 0.324, "mean_absolute_difference_as_percent_of_the_mean_size": 21.7, "mean_absolute_difference_in_changes_between_members_as_percent_of_their_mean_size": 13.1}, "ωB97M-V against r²SCAN+rVV10": {"on_each_member's_sign": {"agree": 5, "disagree": 0}, "on_each_pair's_order": {"agree": 8, "disagree": 0, "too_close_to_tell": 2}, "mean_difference": -0.052, "mean_absolute_difference_as_percent_of_the_mean_size": 3.4, "mean_absolute_difference_in_changes_between_members_as_percent_of_their_mean_size": 17.1}, "RPBE against r²SCAN+rVV10": {"on_each_member's_sign": {"agree": 6, "disagree": 1, "too_close_to_tell": 1}, "on_each_pair's_order": {"agree": 21, "disagree": 1, "too_close_to_tell": 6}, "mean_difference": 1.17, "mean_absolute_difference_as_percent_of_the_mean_size": 78.3, "mean_absolute_difference_in_changes_between_members_as_percent_of_their_mean_size": 73.7}}}]}